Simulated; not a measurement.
{"property": "how strain changes a point defect's energies", "host": "α-quartz", "formula": "SiO2", "defect": "Sn on a site of Si", "symbol": "Sn_Si", "method": "Plane-wave PAW DFT, in a supercell of 144 sites with one k-point away from Γ, Gaussian smearing of 0.01 eV and no symmetry, at 0 K and without vibrations, dispersion or spin–orbit coupling. Each charge starts from its own lowest site, structure and spin, which a search of many sites, rebonded shapes and random moves had found in r²SCAN and HSE06, without strain and with an older build. HSE06 relaxed the atoms to 0.005 eV/Å without strain, and to 0.01 at each strain of the series. DD-r²SCAN and r²SCAN each moved the atoms again, without strain. Each method has its own lattice and elastic constants, and its cutoff's middle is 510 eV in HSE06, 570 eV in DD-r²SCAN and 570 eV in r²SCAN. DD-r²SCAN is a dielectric-dependent global hybrid on r²SCAN, whose 41.7% of exact exchange is the inverse of r²SCAN's optical permittivity. G₀W₀ gives only the slope of the host's gap, on r²SCAN's orbitals and lattice and among 4×4×2 k-points, and warned that its gap or screening isn't converged. Each relaxed cell was searched for lower electronic states. A strained one starts from the unstrained structure and magnetic order, so another form may come lower under strain. Dipoles come from the stress less the perfect supercell's, averaged over the defect's own symmetry.", "known_error": "Against measurements, and as a share of their mean size, HSE06 missed the volumes of 12 dopants in Si, Ge, GaAs and diamond by 20% on average, the pressure shifts of 16 levels in Si, Ge, GaAs and InP by 19%, and the traceless dipoles of 6 defects in Si and diamond by 26%, with every clear sign right. Most of those levels' shifts are largely the band's own. No other host was checked, and so no oxide or nitride.", "definitions": "Strain and stress are positive in tension. The conventional cell's a lies along x and its b in the plane of x and y, and tensors are listed as xx, yy, zz, yz, xz and xy. The elastic dipole is minus the formation energy's slope in the strain, with the atoms' chemical potentials fixed. The relaxation volume is that energy's slope in the pressure, where 1 Å³ is 6.24 meV/GPa. It's the crystal's change of volume at a fixed number of sites. An atom's listed neighbours are only its nearest, and may leave out bonds that are over about a tenth longer. Under biaxial strain the crystal is a film on the named plane with a free face, and under uniaxial stress a bar along the named direction with free sides, both by linear elasticity. Slopes are for the printed orientation under each equivalent plane or direction. The series takes at each sign the one that lowers the energy most, as if the defect could turn. The values hold only for the printed form and its copies under the host's symmetry. Any form on an unlike site or along an unlike bond wasn't strained, though it can lie close in energy and have slopes of the other sign.", "notes": ["In this host relaxation volumes, and the slopes that follow from them, can depend on the supercell's size. In r²SCAN a larger supercell changed 5 of 14 tested states' relaxation volumes in this host by 12 to 26%.", "By the search it can also take the charge -1, at which it wasn't strained."], "host_crystal": {"space_group": "P3_221", "a_b_c_Å": {"HSE06": [4.982, 4.982, 5.467], "DD-r²SCAN": [4.904, 4.904, 5.392], "r²SCAN": [4.919, 4.919, 5.416]}, "volume_per_atom_Å3": {"HSE06": 13.06, "DD-r²SCAN": 12.48, "r²SCAN": 12.61}, "bulk_modulus_GPa": {"HSE06": 32, "DD-r²SCAN": 36, "r²SCAN": 38}, "elastic_constants_in_HSE06_GPa": {"C11": 87, "C12": -3, "C13": 7, "C14": 20, "C24": -20, "C33": 94, "C44": 55, "C56": 20, "C66": 45}, "band_gap_eV": {"HSE06": 7.7, "DD-r²SCAN": 10.63, "r²SCAN": 6.61}, "gap_under_pressure_meV_per_GPa": {"HSE06": 105.0, "DD-r²SCAN": 129.0, "r²SCAN": 93.1, "G₀W₀": 77.2}}, "states": [{"charge": 0, "net_spin_μB": 0, "structure_in_HSE06": {"point_group_within_0.1_Å": "2", "in_words": "One Sn has 4 O at 1.90 to 1.91 Å, and lies on a site of Si, which in the perfect crystal has 4 neighbours at a mean 1.61 Å. The host's other largest moves are O by 0.41 Å and O by 0.40 Å.", "nearest_atoms_Å": ["Sn 0.00 0.00 0.00", "O -0.62 1.65 -0.71", "O 1.75 0.33 0.68", "O 0.01 -1.33 -1.37", "O -1.14 -0.65 1.39"]}, "Bader_charges_and_volumes_in_HSE06": "Sn +2.63 e and 12.5 Å³; the perfect host's O -1.68 e and 18.2 Å³; the perfect host's Si +3.35 e and 2.7 Å³", "elastic_dipole_eV": {"HSE06": [4.2, 1.1, 2.7, 0.3, -0.5, -2.7], "DD-r²SCAN": [4.6, 1.2, 3.2, 0.3, -0.5, -3.0], "r²SCAN": [4.6, 1.5, 3.5, 0.2, -0.4, -2.7]}, "relaxation_volume_Å3": {"HSE06": 13.4, "DD-r²SCAN": 13.4, "r²SCAN": 13.4}, "slopes_of_the_formation_energy": {"meV_per_%_of_biaxial_strain": {"(0 0 1)": {"HSE06": -49, "DD-r²SCAN": -54, "r²SCAN": -53}}, "meV_per_%_of_strain_under_uniaxial_stress": {"[1 0 0], [0 1 0]": {"HSE06": -39, "DD-r²SCAN": -41, "r²SCAN": -39}, "[1 1 0]": {"HSE06": 7, "DD-r²SCAN": 14, "r²SCAN": 12}}}}], "agreement_of_the_methods": "Each of the defect's volumes and slopes has 3 methods. Of the 4 that aren't close to zero, they agree on every sign, and their range is a median 7% of the largest size.", "series_in_HSE06": {"hydrostatic_pressure": {"volume_change_%": [-1.5, 0.0, 1.5], "pressure_GPa": [0.52, 0.0, -0.45], "band_gap_eV": [7.754, 7.702, 7.649], "charge_0": {"change_in_formation_energy_meV": [40, 0, -36], "mean_distance_from_Sn_to_its_4_nearest_O_Å": [1.905, 1.906, 1.906]}}, "biaxial_strain_on_(0 0 1)": {"strain_%": [-2.0, -1.0, 0.0, 1.0, 2.0], "stress_GPa": [-1.82, -0.88, 0.0, 0.78, 1.53], "volume_change_per_unit_strain": 1.85, "band_gap_eV": [7.834, 7.768, 7.702, 7.633, 7.55], "charge_0": {"change_in_formation_energy_meV": [98, 48, 0, -45, -85], "mean_distance_from_Sn_to_its_4_nearest_O_Å": [1.905, 1.905, 1.906, 1.907, 1.907]}}, "uniaxial_stress_along_[1 0 0]_unless_another_is_named": {"strain_%": [-1.0, 0.0, 1.0], "stress_GPa": [-0.8, 0.0, 0.8], "volume_change_per_unit_strain": 0.89, "band_gap_eV": [7.733, 7.702, 7.657], "charge_0": {"direction": ["[1 1 0]", null, "[1 0 0]"], "change_in_formation_energy_meV": [-9, 0, -39], "mean_distance_from_Sn_to_its_4_nearest_O_Å": [1.906, 1.906, 1.906]}}}, "run_times": ["HSE06 relaxation and search for lower states of the perfect supercell, in the DFT code (144 atoms): 24 s on one H200.", "HSE06 relaxation and search for lower states, in the DFT code (144 atoms): 25 s on one H200.", "HSE06 relaxations and searches for lower states under strain of the perfect supercell, in the DFT code, 2 runs (144 atoms): 36 to 37 s each on one H100.", "HSE06 relaxations and searches for lower states under strain of the perfect supercell, in the DFT code, 2 runs (144 atoms): 39 to 68 s each on one H200.", "HSE06 relaxations and searches for lower states under strain, in the DFT code (144 atoms): 119 s on one H200.", "DD-r²SCAN relaxation and search for lower states of the perfect supercell, in the DFT code (144 atoms): 47 s on one H200.", "DD-r²SCAN relaxation and search for lower states, in the DFT code (144 atoms): 35 s on one H200.", "r²SCAN relaxation and search for lower states of the perfect supercell, in the DFT code (144 atoms): 97 s on 8 vCPUs (AMD EPYC).", "r²SCAN relaxation and search for lower states, in the DFT code (144 atoms): 132 s on 8 vCPUs (Intel Xeon)."]}